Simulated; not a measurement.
{"subject": "a clean grain boundary", "material": "ZrN (rock salt)", "boundary": "Σ3 (112)[1-10] symmetric tilt boundary", "method": "Plane-wave PAW DFT in our DFT code, at 0 K, without vibrations or spin–orbit coupling. The cell is a periodic bicrystal of 52 atoms, with two equivalent boundaries about 13 Å apart. r²SCAN relaxed its atoms (to 0.01 eV/Å, from a shaken start in place of the program's test for saddles) and its third vector, with the other two held at r²SCAN's bulk lattice. The boundary's energy is the bicrystal's excess over the perfect crystal, on the same k-points in the plane. The work of separation is the energy to part one boundary into two faces in the same repeat, so it has no plastic work and no larger reconstruction. The faces are as the cut leaves them, and may keep part of the boundary. r²SCAN relaxed the faces on a coarser mesh, and their energy is on the bicrystal's. The values in PBEsol and RPBE are single points on r²SCAN's structures, scaled evenly to each method's own bulk volume. The bicrystal's mesh has 132 k-points, a Gaussian smearing of 0.15 eV is extrapolated to none, and the smooth cutoff's middle is 510 eV in r²SCAN, 480 eV in PBEsol and 480 eV in RPBE. The search for lower electronic states was on for these energies.", "search": "Potentials only proposed the structures. 780 trials, many with annealing, varied the grains' slide and the boundary's number of atoms, in repeats of up to 2 coincidence cells, at the crystal's own composition. Most ran on the learned potential NEP89, and the learned potential PET-MAD ranked the best. The first two searches, which were independent, ended on the same energy. r²SCAN relaxed 4 candidates, and this is the lowest that ended soundly, or the simplest within 0.003 J/m² plus 0.7% of it. The cut is the weakest that the potential found among 30 flat and wavy ones, with the two weakest compared in r²SCAN.", "lab_check": "Our energies of conducting compounds' boundaries have no lab check, as we found no usable measurement.", "our_tests": "These are of samples from all our crystals. Of 62 boundaries searched again, about three times as long and from other seeds, 4 fell by 3 to 5% in energy and no other by over 1%. In 30, grains 1.7 times as thick changed the energy by 1.3% on average (at most 6.5%), and the excess volume by 0.03 Å (10% of its mean). Relaxing 13 again, with no symmetry and the program's own tolerances and test for saddles, left 12 within 0.5%, while one grain of the other transformed. On six, VASP's r²SCAN was within 3% of our DFT code's in the work of separation, and in the energy within 4%, or 0.003 J/m² for a twin of 0.02.", "doubts": ["Its work of separation is an upper bound, as a larger repeat or a further search may find a weaker cut."], "geometry": {"relation": "The upper grain is the lower one turned by 180° about the boundary's normal.", "disorientation_deg": 60.0, "lower_grain's_directions": {"x": "[1-10]", "y": "[11-1]"}, "r²SCAN_lattice_constants_A": [4.586, 4.586, 4.586], "in_series": ["symmetric tilt about [1-10], at 70.5° (the tilt angle, which is 0° on (001))", "symmetric tilt about [-111], at 60.0° (the tilt angle, which is 0° on (110))", "the misorientation of the (111) twin, on other planes through [1-10], at 90.0° (the plane's inclination to (111))"]}, "boundary_energy_J_m2": {"r²SCAN": 2.204, "PBEsol": 2.431, "RPBE": 2.046}, "work_of_separation_J_m2": {"r²SCAN": 2.76, "PBEsol": 3.0, "RPBE": 2.07}, "agreement": "The methods agree on the sign of the boundary's energy, and span 17% of r²SCAN's value. The methods agree on the sign of the work of separation, and span 34% of r²SCAN's value.", "r²SCAN_plain_faces": {"about": "r²SCAN relaxed the perfect crystal's slab, 14 Å thick or more and in its smallest repeat, at the flat cut on this plane that the potential found weakest. Where the grains' planes differ, it's the mean of their two slabs. The work to those faces is the work of that cleaving less the boundary's energy.", "work_of_cleaving_the_perfect_crystal_J_m2": 5.15, "work_of_separation_to_those_faces_J_m2": 2.94}, "r²SCAN_form": {"about": "A bond joins unlike atoms within 2.87 Å, so any between like atoms go uncounted. An atom is disturbed if its nearest shells, of twelve or more atoms, lie, as a root mean square, over a tenth of the shortest bond from their places in either grain. A hole's radius is the distance from its middle to the nearest nucleus. Counts are for one boundary.", "excess_volume_A3_per_A2": 0.45, "repeat_in_coincidence_cells": 1, "repeat's_area_A2": 25.8, "the_boundary's_plane_is": "a mirror", "disturbed_atoms_per_nm2": 38.8, "net_bonds_missing_per_nm2": 7.8, "bonds_cut_in_separation_per_nm2": 27.2, "shortest_distances_A": {"bicrystal": {"N–N": 2.61, "N–Zr": 2.15, "Zr–Zr": 2.74}, "bulk": {"N–N": 3.24, "N–Zr": 2.29, "Zr–Zr": 3.24}}, "roomiest_hole's_radius_A": {"bicrystal": 2.07, "bulk": 1.99}}, "r²SCAN_sites": {"about": "The 8 most disturbed of the boundary's unlike sites, and then the bulk's.", "columns": ["element", "height_over_the_boundary_A", "in_each_repeat", "bonds", "shortest_bond_A", "mean_bond_A", "voronoi_volume_A3", "bader_charge_e"], "rows": [["N", 0.0, 1, 6, 2.41, 2.42, 14.9, -1.87], ["Zr", 0.0, 1, 6, 2.38, 2.42, 14.9, 1.74], ["Zr", 1.37, 2, 5, 2.2, 2.3, 13.5, 1.58], ["N", 1.31, 2, 5, 2.15, 2.27, 12.9, -1.79], ["Zr", 1.92, 2, 6, 2.21, 2.32, 12.6, 2.07], ["N", 2.09, 2, 6, 2.23, 2.31, 12.3, -1.93], ["N", 3.02, 2, 6, 2.2, 2.29, 11.9, -1.97], ["Zr", 3.02, 2, 6, 2.15, 2.26, 11.5, 2.12], ["Zr", "bulk", null, 6, 2.29, 2.29, 12.1, 1.98], ["N", "bulk", null, 6, 2.29, 2.29, 12.1, -1.98]]}, "r²SCAN_other_forms": [{"repeat_in_coincidence_cells": 2, "boundary_energy_J_m2": 2.214, "excess_volume_A3_per_A2": 0.71}, {"repeat_in_coincidence_cells": 1, "boundary_energy_J_m2": 2.277, "excess_volume_A3_per_A2": 0.9}], "r²SCAN_structure": {"about": "The relaxed bicrystal, in Cartesian Å. One boundary lies at z = 12.62, and the other at about 0.", "cell": [[3.243, 0.0, 0.0], [0.0, 7.943, 0.0], [0.0, 0.0, 25.247]], "atoms": ["N 0.81 1.57 0.00", "Zr 0.81 5.47 0.00", "N 2.43 6.61 1.31", "Zr 2.43 2.71 1.37", "Zr 0.81 0.05 1.92", "N 0.81 4.07 2.09", "Zr 2.43 5.31 3.02", "N 2.43 1.26 3.02", "N 0.81 6.65 3.95", "Zr 0.81 2.65 3.99", "Zr 2.43 0.04 4.87", "N 2.43 4.00 4.93", "N 0.81 1.30 5.88", "Zr 0.81 5.30 5.88", "Zr 2.43 2.64 6.74", "N 2.43 6.64 6.74", "N 0.81 3.95 7.69", "Zr 0.81 7.91 7.76", "Zr 2.43 5.30 8.63", "N 2.43 1.30 8.67", "N 0.81 6.68 9.60", "Zr 0.81 2.63 9.60", "N 2.43 3.87 10.53", "Zr 2.43 7.90 10.71", "Zr 0.81 5.23 11.25", "N 0.81 1.33 11.32", "N 2.43 6.38 12.62", "Zr 2.43 2.48 12.62", "N 0.81 1.33 13.93", "Zr 0.81 5.23 13.99", "Zr 2.43 7.90 14.54", "N 2.43 3.87 14.71", "Zr 0.81 2.63 15.64", "N 0.81 6.68 15.65", "N 2.43 1.30 16.57", "Zr 2.43 5.30 16.62", "Zr 0.81 7.91 17.49", "N 0.81 3.95 17.55", "N 2.43 6.64 18.50", "Zr 2.43 2.64 18.51", "Zr 0.81 5.30 19.37", "N 0.81 1.30 19.37", "N 2.43 4.00 20.32", "Zr 2.43 0.04 20.38", "Zr 0.81 2.65 21.25", "N 0.81 6.65 21.30", "N 2.43 1.26 22.22", "Zr 2.43 5.31 22.23", "N 0.81 4.07 23.16", "Zr 0.81 0.05 23.33", "Zr 2.43 2.71 23.88", "N 2.43 6.61 23.94"]}, "run_times": ["search for the boundary's low forms, on the learned potential NEP89 (in LAMMPS) and the learned potential PET-MAD, 2 runs: 293 to 345 s each on 16 vCPUs (AMD EPYC).", "r²SCAN relaxation of the bulk, in our DFT code (2 atoms): 17 s on 16 vCPUs (AMD EPYC).", "r²SCAN relaxation of one form of the boundary, with single points of it and of the perfect crystal, in our DFT code, 4 runs (52 to 104 atoms): 189 to 391 s each on 16 vCPUs (AMD EPYC 9755, Intel Xeon 6975P-C).", "r²SCAN single points of the bicrystal and the perfect crystal, in our DFT code, 2 runs (26 to 52 atoms): 728 to 840 s each on 16 vCPUs (Intel Xeon Platinum 8488C).", "search for the weakest cut, on the learned potential PET-MAD (52 atoms): 46 s on 16 vCPUs (Intel Xeon).", "r²SCAN relaxation and single point of the cleaved cell, in our DFT code, 3 runs (30 to 52 atoms): 510 to 3,440 s each on 16 vCPUs (AMD EPYC, AMD EPYC 9755, Intel Xeon).", "PBEsol relaxation of the bulk, in our DFT code (2 atoms): 16 s on 16 vCPUs (AMD EPYC).", "PBEsol single points of the bicrystal and the perfect crystal, in our DFT code (52 atoms): 219 s on 16 vCPUs (Intel Xeon 6975P-C).", "PBEsol single point of the cleaved cell, in our DFT code (52 atoms): 137 s on 16 vCPUs (AMD EPYC).", "RPBE relaxation of the bulk, in our DFT code (2 atoms): 15 s on 16 vCPUs (AMD EPYC).", "RPBE single points of the bicrystal and the perfect crystal, in our DFT code (52 atoms): 172 s on 16 vCPUs (AMD EPYC).", "RPBE single point of the cleaved cell, in our DFT code (52 atoms): 699 s on 16 vCPUs (Intel Xeon).", "r²SCAN single points of the bicrystal and the perfect crystal, in our DFT code (104 atoms): 781 s on 32 vCPUs (Intel Xeon).", "search for the perfect crystal's weakest flat cut, on the learned potential PET-MAD (30 atoms): 30 s on 8 vCPUs (AMD EPYC)."]}